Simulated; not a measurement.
{"property": "local vibrational modes of a defect", "host": "zinc-blende GaAs", "formula": "GaAs", "defect": "Be on a site of Ga", "symbol": "Be_Ga", "charge": "-1", "space_group_of_the_host": "F-43m", "series": ["Local modes of an atom on a site of Ga in zinc-blende GaAs", "Local modes of Be_Ga in zinc-blende GaAs, by charge", "Local modes of Be_Ga(-1) across hosts"], "method": "Every value is calculated by DFT, and not measured, in the plane-wave PAW program VASP 6.6.1, and is in the meta-GGA r²SCAN unless it's under another method's name. The cell has 64 sites, on the lattice of r²SCAN in our DFT code, with a shifted 2×2×2 k-mesh, a cutoff of 500 eV and the PAW files As_GW, Be and Ga_d_GW. Its charge has a uniform background, and its forces no correction for that. Each run began with a rough one in PBEsol, from neutral atoms, whose mismatch in charge can set off a BRMIX warning there. The form and spin that it starts from were the lowest at this charge in HSE06, in a search of many sites, shapes and spins in our DFT code, on an earlier build, in which this charge is stable for some Fermi levels. That leaves out states whose carrier spreads into the host's bands. Such a search misses a lower form in about 4% of cases. r²SCAN relaxed that start, and moved the light atom (Be#1) by ±0.02 Å along three axes. The other force constants began as the perfect supercell's in r²SCAN, with guessed springs for new bonds. Those that a local mode needs were then calculated, by further moves along it, until at least 95% of it lay along calculated moves. That analysis is by our own code. To compare methods, r²SCAN, the screened hybrid HSE06 and the GGAs PBEsol and RPBE were each set to relax the defect in a cell of 64 sites with one k-point, and to move it there along the highest of those modes, up to three (only the highest of a degenerate set), allowing for a small change in their shape. All keep that one lattice. Each method's own would change its values. There is no dispersion term, spin–orbit coupling, temperature or zero-point expansion of the lattice.", "lab_check": "For modes of heavier atoms, r²SCAN passed a check against 45 measured lines in semiconductors, with none in an oxide. It found no mode for one. Its harmonic values of the rest were 2.0% off on average and 9% at worst, and its changes between defects in one host were 8% off, with the right sign in 269 of the 270 that were over 3%. HSE06 was about 2% off, and PBEsol and RPBE 3 to 4% too low. Over both H and heavier atoms, 45 isotope shifts were 4.6% off. Most of the measured lines were read in abstracts, reviews and tables, and no mode in a gap of the host's bands was among them.", "known_error": "No larger cell was tried in this host. In silicon, a cell of this size with this k-mesh mostly gave wavenumbers up to 3% lower than one of 216 sites, and another structure for H beside Pt or Ag. Harder PAW files at 950 eV changed 115 defects' modes by 0.5% on average and 7% at most. Moving every atom changed three defects' by at most 0.2%. A mode near a band's edge can count as local in one cell and not in another, and one can be missed if it's weakly localised, above all in a gap, or if it lies mostly on a displaced neighbour. Under 1,000 cm⁻¹ HSE06's values, which come from its forces, are now and then rough. ", "definitions": "A local mode here lies outside the perfect crystal's phonon bands (over 1% above their top, or in a gap and 2.5% clear of them), and has at least 30% of its kinetic energy on the light atoms and their neighbours. The defect's other atoms may have modes of their own, which are given apart, and only where they were calculated and lie over 2% above the bands. The point group is that of the atoms within about 3 Å of the defect, to 0.05 Å. Modes that it makes degenerate are given as one, at their mean, since the cell's shape and its k-points can split them, and can lower the point group too. Wavenumbers are harmonic unless they're called anharmonic, and are for each element's commonest isotope. Whether a mode shows in infrared absorption or Raman scattering isn't calculated. A light atom's force constants and own wavenumbers are with every other atom held, along its three principal axes, and aren't lines of a spectrum. Its quartiles are those of the wavenumbers among which its kinetic energy along that axis is shared once all atoms move. Inside the host's bands these are rough, since they rest mostly on the perfect crystal's force constants, and are no sharp lines. A small v is a vacancy.", "structure_in_r²SCAN": {"shape": "One Be lies on a 4-fold site of Ga, with 4 As at 2.30 Å.", "point_group": "Td", "atoms_Å": {"Be#1": "0.000 0.000 0.000", "As#2": "1.327 -1.326 -1.323", "As#3": "1.327 1.323 1.327", "As#4": "-1.323 -1.327 1.326", "As#5": "-1.326 1.326 -1.326"}, "largest_force_left_eV/Å": 0.006}, "electrons_in_r²SCAN": {"net_spin_μB": 0, "least_gap_within_one_spin_at_the_k_point_eV": 1.69, "energies_of_other_net_spins_above_it_unrelaxed_with_64_sites_and_one_k_point_eV": {"2 μB": 1.62}}, "top_of_the_host's_phonon_bands_in_r²SCAN": "285 cm⁻¹, from the force constants of a perfect cell of 216 sites. Those lack the long-range field of the longest longitudinal optical waves, which may lie higher, or in a gap. Without that field a gap among the optical bands can also close, and a mode in it then isn't listed.", "local_modes": [{"r²SCAN_wavenumber_cm⁻¹": 468, "degeneracy": 3, "split_in_this_cell_into_cm⁻¹": [468, 468, 468], "lies": "64% above the host's phonon bands", "shares_of_its_kinetic_energy": {"Be#1": 0.93}, "by_method_with_64_sites_and_one_k_point_cm⁻¹": {"r²SCAN": 469, "HSE06": 479, "PBEsol": 476, "RPBE": 491}, "methods'_range_as_%_of_their_mean": 4.7}], "light_atoms_in_r²SCAN": [{"atom": "Be#1", "neighbours_Å": {"As#2": 2.296, "As#4": 2.296, "As#3": 2.296, "As#5": 2.297}, "principal_axes": [{"axis": "0.35 -0.93 -0.14", "force_constant_eV/Å²": 6.81, "own_wavenumber_cm⁻¹": 453, "quartiles_cm⁻¹": [470, 470, 470]}, {"axis": "-0.44 -0.29 0.85", "force_constant_eV/Å²": 6.81, "own_wavenumber_cm⁻¹": 453, "quartiles_cm⁻¹": [470, 470, 470]}, {"axis": "0.83 0.24 0.51", "force_constant_eV/Å²": 6.8, "own_wavenumber_cm⁻¹": 453, "quartiles_cm⁻¹": [470, 470, 470]}]}], "bonds_by_method_with_64_sites_and_one_k_point_Å": {"mean from Be#1 to As#2, As#4, As#3 and As#5": {"r²SCAN": 2.297, "HSE06": 2.289, "PBEsol": 2.284, "RPBE": 2.268}}, "host_crystal": {"primitive_cell_Å": ["2.8340 -2.8341 0.0000", "-2.8340 0.0000 -2.8340", "2.8340 2.8341 0.0000"], "supercell_matrices": {"64 sites": [[2, 4, 2], [2, 0, 2], [2, 0, -2]]}}, "run_times": ["r²SCAN relaxation, force constants and local modes, in VASP, in the small cell, on a 2×2×2 k-mesh (64 atoms): 1,724 s on 32 vCPUs (AMD EPYC).", "r²SCAN relaxation and displacements, in VASP, in the small cell (64 atoms): 577 s on 16 vCPUs (AMD EPYC).", "HSE06 relaxation and displacements, in VASP, in the small cell (64 atoms): 820 s on 32 vCPUs (AMD EPYC).", "PBEsol relaxation and displacements, in VASP, in the small cell (64 atoms): 216 s on 16 vCPUs (Intel Xeon).", "RPBE relaxation and displacements, in VASP, in the small cell (64 atoms): 198 s on 16 vCPUs (Intel Xeon).", "r²SCAN single point at another spin, in VASP, in the small cell (64 atoms): 107 s on 32 vCPUs (AMD EPYC)."]}